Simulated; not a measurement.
{"film": "amorphous In–Sn–Zn oxide (In:Sn:Zn = 3:1:2)", "defect": "one H in an oxygen vacancy", "series": "Single H atoms in oxygen vacancies in amorphous In–Sn–Zn oxide (In:Sn:Zn = 3:1:2), from site to site", "method": "Plane-wave PAW DFT in our DFT code, at the one k-point (¼, ¼, ¼) and at the film's own fixed lattice. r²SCAN found the structures, with the middle of a smooth cutoff at 330 eV in the searches and then at 540 eV. HSE06, DD-PBE0 and HISS are single points at those structures, at 510 eV. DD-PBE0 has 1/ε∞ = 0.251 of exact exchange, by the film's calculated ε∞, and HISS is a double range-separated hybrid. An even number of electrons was relaxed without spin, and then tested for a lower magnetic state in r²SCAN, but in the hybrids only at saddles with a narrow gap. \"HSE06, relaxed\" is no single point, but has each structure converged again in HSE06. At each charge DFT relaxed starting structures about the site, and for a full shell that stayed there a learned potential proposed more. The lowest form at the site was taken, which needn't be the lowest in the cell. Where hops were searched, it then settled, step by step, into any lower minimum that it reaches with its electrons kept, either over less than 0.2 eV or, if that minimum is no hop away, by a way no higher than its lowest hop. Values are for the settled form unless they say otherwise. Only forms with the H on metal were searched, and a hydroxyl beside trapped electrons may lie lower, as one did by 1.1 eV in r²SCAN in a cell of amorphous SnO₂. Further electrons count as the defect's if a metal within 4.2 Å of the H has a good share of them, so their trap may be a new bond beside it. Some starts at −1 moved metals, an O or the H by 1 to 3 Å to make room for one, and how fast such a form arises is unknown. The learned potential followed up only the first round of those starts, and only where that gave a new or lower form. A hop moves an O or H by over 1.5 Å to another site, or changes what an H is bonded to. It keeps any trapped electrons at every minimum and saddle on its way, and in r²SCAN has a barrier back of at least 0.15 eV. Its barrier is r²SCAN's highest saddle over the start, with no zero-point energy or correction for images. Where it has several, those within 0.1 eV of that one were tested too, and some lower ones, as where its prefactor is large. Its rate adds the waiting time over any of them that lengthens the wait by a quarter or more in some method. An untested one may still be the slowest. A rate is along that one way, and counts no time in any minimum but the start. A hop's end may fall further. A single hop may be undone, so these aren't the activation energies of diffusion. Climbing-image nudged elastic bands (NEBs) ran towards the likeliest neighbouring minima. A saddle was sought at each hump, and any that converged was relaxed down both sides, until saddles, or NEBs with no hump, joined the two ends, or a few rounds had run. The lowest hops found are given, with each sort of end in turn. Rates are from harmonic transition-state theory with quantum modes and no thermal expansion, times Skodje and Truhlar's tunnelling factor for a parabolic barrier. A prefactor is one saddle's rate divided by exp(−barrier/kT), so it includes the zero-point energy, which the barrier leaves out. Every method's rate has r²SCAN's prefactor, in which any other mode within 15 cm⁻¹ of zero counts as 15. The modes are the whole cell's, at the lower cutoff. Structures and charges are r²SCAN's. A metal counts as bonded to O and to H within 2.65 and 2.45 Å for In, 2.6 and 2.35 Å for Sn and 2.5 and 2.25 Å for Zn. A bond to O is broken or made if it passes that by 0.15 Å on both sides. Coordinates are in Å from the O, the vacant site, the H or the middle of two H.", "film's_making": "The film is modelled by 6 cubic and periodic cells of 145 atoms, with no surface and no hydrogen of their own. They're fully oxidised (In at +3, Sn at +4, Zn at +2), so no cation dopes them, and they have no carriers. A learned potential cooled each from a melt, at 30 K/ps from 1,900 to 700 K, at no pressure. Its cations began mixed at random, and cells so small can't show whether they would separate. r²SCAN relaxed the cells to zero pressure, though a cube keeps a shear stress, mostly of 1 to 2 GPa, and aged them: it put a vacancy (neutral, and +2) or a proton at each O, or a hydride beside each metal atom, relaxed, undid that and relaxed again, and kept forms that were over 0.04 eV lower with no O–O or metal–metal bond. A wider search can still find lower ones. A sputtered or ALD film isn't made so, and its structure may differ.", "known_errors": "A random sample of defects was repeated, across some tens of amorphous oxides of In or Sn with various other cations. At the same structures, 55 r²SCAN barriers differed in VASP by 0.04 eV (root mean square; 5% of their mean). Against the RPA at the same structures, 227 barriers differed by 14% of their mean in r²SCAN, 8% in HSE06, 7% in DD-PBE0 and 18% in HISS (root mean squares). On average r²SCAN's were 7% lower, and HISS's 7% higher. The following tests are of the same methods in amorphous In–Ga–Zn oxides, and not in this film. At 34 sites r²SCAN's search was repeated with twice the effort and another seed. Of their 50 lowest barriers, 37 stayed within 0.05 eV. The rest moved by a median of 24%, and three several-fold, mostly as the defect began in another form. At the full cutoff and with opposite finite differences, 12 hops' r²SCAN prefactors moved by 0.08 of a decade (root mean square; 20%), but the harmonic approximation itself wasn't tested. Converged again in cells eight times as large, in r²SCAN at the lower cutoff, 61 barriers moved by 0.10 eV (root mean square; 12% of their mean), and most where the defect rearranges the film widely. Nine more had saddles whose filled level lay over r²SCAN's conduction edge or within 0.3 eV of it, and at least four of those ionised. Even with their electrons kept at the defect, the nine fell by 25% on average (17% in HSE06 at those structures), and two by over 75%.", "lab_check": "Nothing that this method gives for defects in this film has been checked against measurements. Against six measured amorphous oxides with Sn or Mg, HSE06's gaps were on average 31% too narrow, and HISS's and DD-PBE0's 12 and 15% off (root mean squares). What follows is of the same method in oxides of In, Ga and Zn alone. We found no measured barrier or rate that is known to be this defect's, so these values are unchecked. Models of films' anneals and transistors' drift that were built on like calculations have missed their tests against measurements.", "cell": {"atoms": "In30 Sn10 Zn20 O85", "side_Å": 12.25, "film's_density_g/cm³": 6.55}, "site": "cell 4, site 110 (In4), an O that was chosen at random, apart from its cell's others", "charges": [{"charge": "+1", "start": {"vacant_O_site_in_the_perfect_film": {"its_metals_(and_how_many_O_each_has)": "In at 2.14 Å (6 O), In at 2.21 Å (6 O), In at 2.36 Å (6 O), In at 2.53 Å (6 O)", "Bader_charge_e": -1.29, "electron's_potential_energy_over_the_mean_at_O_eV": 0.14}, "hydrogen_is": "H on metal", "hydrogen": [{"nearest_O_Å": 2.668, "its_metals": "In at 1.90 Å (5 O), In at 2.05 Å (5 O)", "Bader_charge_e": -0.47}]}, "search": "36 relaxations at neighbouring places, 13 NEBs and 15 saddles", "ionising": "It can give electrons to the conduction band, as it becomes a hydroxyl. In r²SCAN the lowest such way found has its top 0.97 eV over the start. That is only an upper bound, and has no rate, since the band lies well over its true edge at this k-point. That way is lower than any hop that was found at this charge, so in r²SCAN it would probably ionise first.", "hops": [{"hop": "H moves among the metals", "saddles_on_the_way": 1, "H_moves_Å": [4.98], "film's_change": {"furthest_move": "O by 1.39 Å", "move_over_0.5_Å": "2 O"}, "saddle": {"its_unstable_mode_moves_most": "H", "hydrogen": [{"nearest_O_Å": 2.128, "its_metals": "Zn at 1.80 Å (4 O), In at 1.82 Å (4 O)", "Bader_charge_e": -0.33}], "atoms_within_3.5_Å_of_the_moving_H_xyz": "H 0.00 0.00 0.00; Zn -0.37 1.75 -0.23; In 0.26 -0.35 1.77; O -1.56 0.63 -1.30; O 0.62 -2.00 0.41; O 0.86 1.77 1.36; In 1.90 -1.55 -1.21; O 1.28 1.89 -1.56; Zn -0.59 0.01 -2.75; O -1.78 1.83 2.12; O 0.87 -1.37 -2.95; In 2.53 2.39 0.00", "imaginary_wavenumber_cm⁻¹": 417}, "end": {"hydrogen_is": "H on metal", "hydrogen": [{"nearest_O_Å": 2.508, "its_metals": "Sn at 1.84 Å (5 O), In at 2.08 Å (4 O)", "Bader_charge_e": -0.4}]}, "end_over_the_start_eV": {"r²SCAN": 0.59, "HSE06": 0.65, "DD-PBE0": 0.65, "HISS": 0.75, "HSE06, relaxed": 0.65}, "barrier_eV": {"r²SCAN": 1.98, "HSE06": 1.96, "DD-PBE0": 1.98, "HISS": 2.1, "HSE06, relaxed": 1.96}, "barrier's_range_across_methods": {"eV": 0.14, "percent_of_their_mean": 7}, "repeats": [{"method": "Exact exchange with RPA correlation in our DFT code, on r²SCAN's orbitals, with a screening cutoff of 200 eV and at the same k-point and structures. The program warns of so coarse a mesh, but in one InGaZnO₄ cell a 2×2×2 one moved a level and two barriers by under 0.01 eV (about 1% of a barrier).", "barrier_eV": 2.04}], "zero-point_change_eV": 0.0, "rates": {"100 °C": {"prefactor_THz": 8.3, "log10_of_the_rate_per_second": {"r²SCAN": -13.8, "HSE06": -13.6, "DD-PBE0": -13.8, "HISS": -15.5, "HSE06, relaxed": -13.6}, "range_in_decades": 1.9, "H's_rate_over_D's": 1.2}, "250 °C": {"prefactor_THz": 9.6, "log10_of_the_rate_per_second": {"r²SCAN": -6.0, "HSE06": -5.9, "DD-PBE0": -6.1, "HISS": -7.3, "HSE06, relaxed": -5.9}, "range_in_decades": 1.3, "H's_rate_over_D's": 1.3}, "400 °C": {"prefactor_THz": 10.0, "log10_of_the_rate_per_second": {"r²SCAN": -1.8, "HSE06": -1.7, "DD-PBE0": -1.8, "HISS": -2.7, "HSE06, relaxed": -1.7}, "range_in_decades": 1.0, "H's_rate_over_D's": 1.3}}}]}], "note_on_the_runs": "A run of rough relaxations has up to four, with the time of all and the steps of the longest.", "run_times": ["rough r²SCAN relaxations of a search, in our DFT code, 9 runs (145 atoms): 397 to 1,178 s each on 4 vCPUs (AMD EPYC, Intel Xeon).", "rough r²SCAN bands, with their saddles and descents, in our DFT code, 13 runs (145 atoms): 306 to 2,693 s each on 4 vCPUs (AMD EPYC, Intel Xeon).", "r²SCAN saddle search and single point, in our DFT code, 2 runs (145 atoms): 177 to 180 s each on 8 vCPUs (AMD EPYC).", "single points in HSE06, DD-PBE0, HISS, with the search for lower states, in our DFT code, 2 runs (145 atoms): 40 to 113 s each on one H100.", "HSE06 saddle search and single point, in our DFT code (145 atoms): 31 s on one H100.", "r²SCAN relaxation and single point, in our DFT code (145 atoms): 261 s on 8 vCPUs (Intel Xeon).", "HSE06 relaxation and single point, in our DFT code (145 atoms): 19 s on one H100.", "the whole cell's rough r²SCAN force constants, by finite differences, in our DFT code, 2 runs (145 atoms): 154 to 170 s each on one H100.", "single point with r²SCAN, then the RPA, in our DFT code, 2 runs (145 atoms): 67 to 69 s each on one H100."]}